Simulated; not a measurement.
{"material": "Immm Ti₃B₄(001) on Fm-3m KI(100)", "family": "metals on semiconductors and insulators", "design": {"substrate": "KI", "film": "Ti3B4", "fit": 1}, "method": "One abrupt interface between two stoichiometric slabs in vacuum, at 0 K, with the film strained to the substrate. Each crystal was relaxed beforehand in r²SCAN+rVV10 in VASP. The learned potential PET-MAD ranked its faces and endings, and with D3 chose the arrangement, and but for a ferromagnet set the film's thinning and inner displacements and each slab's far face, which DFT holds as they are. r²SCAN+rVV10 in our DFT code (PAW, 480 eV, dipole correction) relaxed up to 6 Å on each side of the interface, and the same atoms of each slab alone, for up to three pairs of endings. The values are those of the pair with the highest work of separation less what its two cuts cost in the potential. Band edges are those of the unstrained bulk crystals in HSE06, plus any spin–orbit shift from r²SCAN in VASP, lined up by the atoms' potentials in each slab's middle, and followed to the interface along any field there.", "check_against_measurements": {"summary": "The barriers were compared with published measurements on 249 pairs, whatever face was measured and with a pair's two barriers related by its measured gap, and were 0.45 eV off for electrons and 0.53 for holes (root mean square), with the largest misses on wide gaps. Their differences between two substrates under one metal beat predicting none, though for electrons only narrowly without the gaps of over 5 eV, but those between two metals on one substrate didn't: they were 0.44 eV off against 0.38, though 70% of those measured at 0.2 eV or more had the right sign. The works were compared with those of 62 pairs, mostly from liquid drops on ceramics or glass and then raised by 28% (the median by which the solid metals' calculated surface energies exceed their liquids' measured surface tensions), and were 0.76 J/m² too high on average, most of all on nitrides, SiC and diamond, and their differences were worse than predicting none (1.04 against 0.54 J/m²). The dipole is unchecked. Where two metals' barriers were calculated to differ by 0.65 eV or more, the measured difference was typically a third of that, so a ranking of metals is the calculation's, and may not hold in real contacts. The 25 electron barriers that were calculated at 0.6 eV or less, with 1.5 eV or more for holes, were 0.5 eV too low on average. About a fifth of the library was added after this comparison: most of its magnets, ordered alloys and semimetals, every crystal of over 24 atoms, and those with Pr, Nd or a noble gas. Eleven electron barriers with those metals, seven of them Cr's, were then 0.77 eV off, or 0.43 without Cr on BN, which was 2.2 eV too low. Three more were stopped unfinished.", "properties": {"electron barrier": {"bar": "missed, with an error in a change of substrate of 0.63 eV, against a bar of 0.40 and 1.31 for predicting no change", "least_change_taken_as_resolved": "0.65 eV"}, "hole barrier": {"bar": "missed, with an error in a change of substrate of 0.80 eV, against a bar of 0.40 and 1.71 for predicting no change", "least_change_taken_as_resolved": "0.8 eV"}}, "failed": {"a barrier's change between two metals on one substrate": "an error of 0.44 eV, against a bar of 0.40 and 0.38 for predicting no change", "work of separation": "an error in a change of 1.04 J/m², against a bar of 0.45 and 0.54 for predicting no change"}}, "known_limit": "Against measurements of liquid metals on crystals with a gap, this method's works of separation did worse than predicting no change. They are those of ideal, clean faces, and can be many times the measured ones, above all on diamond, SiC and nitrides. Our DFT code often warns that a k-mesh, which is shifted off Γ, lacks the crystal's symmetry. For 107 bulk crystals with that warning, the HSE06 gaps were within 0.1 eV of VASP's. Its effect on the slabs is untested.", "warnings": ["Nothing tests whether the two crystals would react, or whether this interface could be grown. Other faces, endings or oxygen contents can give very different values."], "substrate": {"formula": "KI", "space_group": "Fm-3m", "lattice_lengths_A": [7.013, 7.013, 7.013], "face": "(100)", "cells_in_the_ending": 1, "outer_planes_before_relaxing": "KI, KI at 3.5 Å", "hse06_gap_eV": 4.71, "spin_orbit_coupling_included": true, "bare_ionisation_energy_eV": 5.9, "bare_electron_affinity_eV": 1.19}, "film": {"formula": "Ti3B4", "space_group": "Immm", "lattice_lengths_A": [3.033, 3.254, 13.715], "face": "(001)", "cells_in_the_ending": 1, "outer_planes_before_relaxing": "Ti, B at 0.7 Å, B at 1.7 Å, Ti at 2.5 Å", "bare_work_function_eV": 3.92}, "fit": "5 cells of Ti₃B₄(001) on 2 of KI(100), with [120] along [001], in 49.2 Å² and 94 atoms; the film is strained by +3.4% and −3.6% in the plane and +0.7% along its normal", "values": {"electron_barrier_eV": 0.31, "hole_barrier_eV": 4.4, "work_of_separation_J_per_m2": 0.33, "shortest_distance_across_A": 3.24, "interface_dipole_eV": 2.42}, "standard_errors": {}, "definitions": {"electron_barrier_eV": "The substrate's conduction edge less the Fermi level.", "hole_barrier_eV": "The Fermi level less the substrate's valence edge.", "work_of_separation_J_per_m2": "The energy to part the interface into two relaxed slabs, with the film still strained.", "shortest_distance_across_A": "The shortest distance between an atom of the substrate and one of the film.", "interface_dipole_eV": "How far joining raises the film's levels against the substrate's, from where a common vacuum level puts them."}, "search": ["the learned potential PET-MAD, with D3's dispersion, relaxed 32 placings, and has a work of separation of 0.68 J/m² for this one", "KI ends, before relaxing and in one cell of its face, in KI, KI at 3.5 Å", "Ti₃B₄ ends, before relaxing and in one cell of its face, in Ti, B at 0.7 Å, B at 1.7 Å, Ti at 2.5 Å"], "other_endings": [], "bonding": "shortest distance across 3.24 Å (Ti–I, the film's atom first); contacts within 1.17 times their covalent radii and 0.7 Å of both atoms' shortest: Ti–I 8.1 per nm² at 3.24–3.30 Å, Ti–K 10.2 per nm² at 3.39–3.91 Å", "structure": {"cell_A": [[4.959, 4.959, 0.0], [-4.959, 4.959, 0.0], [0.0, 0.0, 46.08]], "symbols": "K I K I K I K I K I K I K I K I K I K I K I K I Ti B B Ti B B Ti Ti B B Ti B B Ti Ti B B Ti B B Ti Ti B B Ti B B Ti Ti B B Ti B B Ti Ti B B Ti B B Ti Ti B B Ti B B Ti Ti B B Ti B B Ti Ti B B Ti B B Ti Ti B B Ti B B Ti", "substrate_atoms": 24, "positions_from_the_learned_potential_A": [[-2.48, 7.44, 6.84], [-4.96, 4.96, 6.8], [-4.95, 4.97, 10.31], [2.48, 2.48, 10.33], [2.48, 2.48, 13.82], [-0.0, 0.0, 13.82], [0.0, 0.0, 17.33], [2.48, 2.48, 17.33], [2.4, 2.48, 20.78], [4.88, 4.96, 20.79], [4.82, 4.99, 24.09], [2.34, 2.52, 24.56], [-2.48, 2.48, 6.84], [0.0, 4.96, 6.8], [0.01, 4.97, 10.31], [2.48, 7.44, 10.33], [2.48, 7.44, 13.82], [-0.0, 4.96, 13.82], [-0.0, 4.96, 17.33], [2.48, 7.44, 17.33], [2.4, 7.45, 20.78], [-0.07, 4.96, 20.92], [-0.16, 4.98, 24.31], [2.32, 7.45, 24.59], [2.81, 4.01, 39.28], [0.83, 3.01, 38.56], [0.33, 6.48, 37.64], [1.33, 4.5, 36.76], [0.34, 6.48, 35.87], [1.82, 5.99, 34.96], [-0.16, 5.0, 34.19], [0.83, 3.01, 32.44], [2.81, 4.01, 31.68], [1.33, 4.5, 30.76], [3.31, 5.49, 29.88], [1.33, 4.5, 28.97], [-0.16, 5.0, 28.04], [1.87, 6.02, 27.34], [-3.14, 5.99, 39.28], [4.8, 5.0, 38.56], [-0.66, 3.51, 37.64], [0.34, 1.53, 36.76], [-0.65, 3.51, 35.87], [0.83, 3.01, 34.96], [-1.15, 2.02, 34.19], [4.8, 5.0, 32.44], [-3.13, 5.99, 31.68], [0.34, 1.53, 30.77], [2.32, 2.52, 29.88], [0.35, 1.54, 29.01], [-1.14, 2.04, 28.12], [0.88, 2.98, 27.34], [0.83, 7.97, 39.28], [-1.15, 6.98, 38.56], [3.31, 5.49, 37.64], [-0.66, 8.47, 36.76], [3.31, 5.49, 35.87], [4.8, 5.0, 34.96], [2.82, 4.0, 34.19], [-1.15, 6.98, 32.44], [0.83, 7.97, 31.68], [-0.66, 8.46, 30.77], [-3.63, 4.5, 29.88], [-0.67, 8.45, 29.02], [2.81, 4.01, 28.12], [4.8, 5.0, 27.45], [-0.16, 5.0, 39.28], [-2.14, 4.01, 38.56], [2.32, 2.52, 37.64], [-1.65, 5.49, 36.76], [2.32, 2.52, 35.87], [-1.15, 6.98, 34.96], [-3.13, 5.99, 34.19], [-2.14, 4.0, 32.44], [-0.16, 5.0, 31.67], [-1.65, 5.49, 30.76], [0.34, 6.47, 29.87], [-1.64, 5.49, 28.97], [-3.13, 5.99, 28.11], [-1.2, 7.01, 27.34], [-1.15, 2.02, 39.28], [1.82, 5.99, 38.56], [-3.63, 4.5, 37.64], [2.32, 7.48, 36.76], [-3.63, 4.5, 35.87], [-2.14, 4.01, 34.96], [0.83, 7.97, 34.19], [1.83, 5.99, 32.44], [-1.15, 2.02, 31.68], [2.32, 7.48, 30.77], [-0.65, 3.52, 29.87], [2.32, 7.47, 29.0], [0.82, 7.96, 28.12], [-2.19, 3.97, 27.34]], "relaxed_positions_A": [[-2.48, 7.44, 6.84], [-4.96, 4.96, 6.8], [-4.95, 4.97, 10.31], [2.48, 2.48, 10.33], [2.48, 2.48, 13.82], [0.0, 0.0, 13.82], [0.0, 0.0, 17.33], [2.48, 2.48, 17.33], [2.41, 2.49, 20.86], [4.89, 4.97, 20.72], [4.83, 4.99, 24.08], [2.35, 2.51, 24.46], [-2.48, 2.48, 6.84], [0.0, 4.96, 6.8], [0.01, 4.97, 10.31], [2.48, 7.44, 10.33], [2.48, 7.44, 13.82], [0.0, 4.96, 13.82], [0.0, 4.96, 17.33], [2.48, 7.44, 17.33], [2.41, 7.44, 20.87], [-0.07, 4.96, 20.79], [-0.14, 4.98, 24.2], [2.34, 7.46, 24.51], [2.82, 4.01, 39.29], [0.84, 3.01, 38.57], [0.34, 6.48, 37.65], [1.33, 4.5, 36.77], [0.34, 6.48, 35.88], [1.83, 5.99, 34.97], [-0.15, 5.0, 34.21], [0.84, 3.01, 32.45], [2.82, 4.0, 31.7], [1.33, 4.5, 30.78], [3.31, 5.49, 29.9], [1.33, 4.5, 28.99], [-0.15, 4.99, 28.07], [1.88, 6.02, 27.38], [-3.13, 5.99, 39.29], [4.8, 5.0, 38.57], [-0.65, 3.51, 37.65], [0.34, 1.53, 36.77], [-0.65, 3.51, 35.88], [0.84, 3.01, 34.97], [-1.14, 2.02, 34.21], [4.81, 5.0, 32.45], [-3.13, 5.99, 31.7], [0.35, 1.53, 30.79], [2.33, 2.52, 29.9], [0.35, 1.53, 29.03], [-1.13, 2.02, 28.14], [0.88, 2.97, 27.38], [0.84, 7.97, 39.29], [-1.15, 6.98, 38.57], [3.31, 5.49, 37.65], [-0.65, 8.47, 36.77], [3.32, 5.49, 35.88], [4.8, 5.0, 34.97], [2.82, 4.0, 34.21], [-1.15, 6.98, 32.45], [0.84, 7.97, 31.71], [-0.65, 8.46, 30.79], [-3.62, 4.5, 29.9], [-0.66, 8.46, 29.03], [2.82, 4.02, 28.13], [4.81, 5.0, 27.47], [-0.16, 5.0, 39.29], [-2.14, 4.01, 38.57], [2.32, 2.52, 37.65], [-1.64, 5.49, 36.77], [2.33, 2.52, 35.88], [-1.15, 6.98, 34.97], [-3.13, 5.99, 34.21], [-2.14, 4.0, 32.45], [-0.15, 5.0, 31.7], [-1.64, 5.49, 30.78], [0.35, 6.48, 29.89], [-1.63, 5.49, 28.99], [-3.13, 5.97, 28.13], [-1.18, 7.02, 27.37], [-1.15, 2.02, 39.29], [1.83, 5.99, 38.57], [-3.63, 4.5, 37.65], [2.32, 7.48, 36.77], [-3.63, 4.5, 35.88], [-2.14, 4.01, 34.97], [0.84, 7.97, 34.21], [1.83, 5.99, 32.45], [-1.14, 2.02, 31.71], [2.33, 7.47, 30.79], [-0.65, 3.51, 29.89], [2.33, 7.47, 29.02], [0.82, 7.97, 28.14], [-2.19, 3.97, 27.37]], "largest_force_eV_per_A": 0.047}, "run_times": ["structure search with the learned potential PET-MAD and D3 (94 atoms): 79 s on 16 vCPUs (AMD EPYC).", "r²SCAN+rVV10 potentials and edges of a bulk crystal in our DFT code (2 atoms): 4 s on 16 vCPUs (AMD EPYC).", "HSE06 band edges of a bulk crystal in our DFT code (2 atoms): 7 s on 16 vCPUs (AMD EPYC).", "r²SCAN+rVV10 relaxation of a slab in our DFT code, 2 runs (70 to 94 atoms): 72 to 472 s each on 16 vCPUs (AMD EPYC, Intel Xeon).", "r²SCAN+rVV10 single point of a slab in our DFT code, 3 runs (24 to 94 atoms): 31 to 364 s each on 16 vCPUs (AMD EPYC).", "r²SCAN+rVV10 relaxation of a slab in our DFT code (24 atoms): 13 s on 16 vCPUs (AMD EPYC)."]}